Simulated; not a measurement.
{"property": "local vibrational modes of a defect", "host": "Hf₀.₅Zr₀.₅O₂ in hafnia's polar orthorhombic form, with Hf and Zr in alternate (001) planes", "formula": "HfZrO4", "defect": "W on a site of Hf paired with an interstitial H", "symbol": "W_Hf–H_i", "charge": "-2", "space_group_of_the_host": "Pc", "series": ["Local modes of an interstitial H paired with another defect, in Hf₀.₅Zr₀.₅O₂ in hafnia's polar orthorhombic form, with Hf and Zr in alternate (001) planes", "Local modes of W_Hf–H_i in Hf₀.₅Zr₀.₅O₂ in hafnia's polar orthorhombic form, with Hf and Zr in alternate (001) planes, by charge", "Local modes of W_Hf–H_i(-2) across hosts"], "method": "Every value is calculated by DFT, and not measured, in the plane-wave PAW program VASP 6.6.1, and is in the meta-GGA r²SCAN unless it's under another method's name. The cell has 96 sites, on the lattice of r²SCAN in our DFT code, with one mean-value k-point, a cutoff of 500 eV and the PAW files H_GW, Hf_sv_GW, O_GW_new, W_sv_GW and Zr_sv_GW. Its charge has a uniform background, and its forces no correction for that. Each run began with a rough one in PBEsol, from neutral atoms, whose mismatch in charge can set off a BRMIX warning there. The form and spin that it starts from were the lowest at this charge in HSE06, in a search of many sites, shapes and spins in our DFT code, on an earlier build, in which this charge is stable for some Fermi levels. That leaves out states whose carrier spreads into the host's bands. Such a search misses a lower form in about 4% of cases. r²SCAN relaxed that start, and moved the light atom (H#1) by ±0.02 Å along three axes. The other force constants began as the perfect supercell's in r²SCAN, with guessed springs for new bonds. Those that a local mode needs were then calculated, by further moves along it, until at least 95% of it lay along calculated moves. That analysis is by our own code. To compare methods, the screened hybrid HSE06 and the GGAs PBEsol and RPBE were each set to relax the defect in that cell, and to move it there along the highest of those modes, up to three (only the highest of a degenerate set), allowing for a small change in their shape. All keep that one lattice. Each method's own would change its values. There is no dispersion term, spin–orbit coupling, temperature or zero-point expansion of the lattice.", "lab_check": "For modes of H, r²SCAN passed a check against 43 measured lines, mostly stretches, in Si, Ge, III–V and II–VI compounds and oxides. Taking the anharmonic fundamental where one is given, it was 3.3% off on average and 12% at worst, and its changes between defects in one host were 15% off, with the right sign in all 61 that were over 3%. Ten of those stretches have only a harmonic value, which was 5% too high on average. With the same anharmonic shifts, HSE06 was about 4% off (mostly too high), PBEsol 6% (mostly too low) and RPBE 3%. Over both H and heavier atoms, 45 isotope shifts were 4.6% off. Most of the measured lines were read in abstracts, reviews and tables, and no mode in a gap of the host's bands was among them.", "known_error": "In 95 defects in oxides, nitrides and other crystals with wide gaps, a cell of about twice this size changed local modes by 0.5% on average and 2.6% at most, but for one that relaxed otherwise. A 2×2×2 k-mesh changed those of about 120 defects by 0.2% on average and 3% at most. Harder PAW files at 950 eV changed 115 defects' modes by 0.5% on average and 7% at most. Moving every atom changed three defects' by at most 0.2%. A mode near a band's edge can count as local in one cell and not in another, and one can be missed if it's weakly localised, above all in a gap, or if it lies mostly on a displaced neighbour. Under 1,000 cm⁻¹ HSE06's values, which come from its forces, are now and then rough. ", "definitions": "A local mode here lies outside the perfect crystal's phonon bands (over 1% above their top, or in a gap and 2.5% clear of them), and has at least 30% of its kinetic energy on the light atoms and their neighbours. The defect's other atoms may have modes of their own, which are given apart, and only where they were calculated and lie over 2% above the bands. The point group is that of the atoms within about 3 Å of the defect, to 0.05 Å. Modes that it makes degenerate are given as one, at their mean, since the cell's shape and its k-points can split them, and can lower the point group too. Wavenumbers are harmonic unless they're called anharmonic, and are for each element's commonest isotope. Whether a mode shows in infrared absorption or Raman scattering isn't calculated. A light atom's force constants and own wavenumbers are with every other atom held, along its three principal axes, and aren't lines of a spectrum. Its quartiles are those of the wavenumbers among which its kinetic energy along that axis is shared once all atoms move. Inside the host's bands these are rough, since they rest mostly on the perfect crystal's force constants, and are no sharp lines. A small v is a vacancy.", "structure_in_r²SCAN": {"shape": "One W lies 0.59 Å from a 7-fold site of Hf, with 1 H at 1.71 Å, 6 O at 2.06 to 2.29 Å and 1 Zr at 2.92 Å. One H lies between the sites, with 1 W at 1.71 Å, 4 O at 2.10 to 2.20 Å, 1 Zr at 2.15 Å and 1 Hf at 2.21 Å. Those two atoms are 1.71 Å apart. Of the host's other atoms, these have drawn together: O–Hf from 3.44 to 2.73 Å.", "point_group": "C1", "atoms_Å": {"H#1": "0.000 0.000 0.000", "W#2": "-0.214 -1.650 -0.392", "O#3": "0.707 1.902 0.543", "O#4": "-0.314 -1.259 1.673", "Zr#5": "-0.917 0.721 1.807", "Hf#6": "1.970 0.736 -0.681", "O#7": "1.104 -0.793 -1.728"}, "largest_force_left_eV/Å": 0.004}, "electrons_in_r²SCAN": {"net_spin_μB": 1, "moments_in_the_atoms'_spheres_μB": {"W#2": 0.8}, "least_gap_within_one_spin_at_the_k_point_eV": 1.56, "energies_of_other_net_spins_above_it_unrelaxed_eV": {"3 μB": 1.64}}, "top_of_the_host's_phonon_bands_in_r²SCAN": "784 cm⁻¹, from the force constants of a perfect cell of 144 sites. Those lack the long-range field of the longest longitudinal optical waves, which may lie higher, or in a gap. Without that field a gap among the optical bands can also close, and a mode in it then isn't listed.", "local_modes": [{"r²SCAN_wavenumber_cm⁻¹": 1979, "degeneracy": 1, "lies": "152% above the host's phonon bands", "motion": "It mainly stretches W#2–H#1.", "shares_of_its_kinetic_energy": {"H#1": 0.99}, "moves_for_a_longest_of_1": {"H#1": "0.18 0.95 0.26"}, "changes_of_bonds_with_those_moves": {"H#1–W#2": 1.0, "H#1–O#3": -1.0, "H#1–O#4": 0.38, "H#1–Zr#5": -0.46, "H#1–Hf#6": -0.39}, "isotopes_in_r²SCAN": [{"change": "D in place of H at H#1", "wavenumber_cm⁻¹": 1406, "shift_cm⁻¹": -573.1, "ratio_of_H's_to_D's": 1.408}], "by_method_cm⁻¹": {"r²SCAN": 1979, "HSE06": 1956, "PBEsol": 1912, "RPBE": 1961}, "methods'_range_as_%_of_their_mean": 3.4}, {"r²SCAN_wavenumber_cm⁻¹": 1334, "degeneracy": 1, "lies": "70% above the host's phonon bands", "shares_of_its_kinetic_energy": {"H#1": 0.96}, "moves_for_a_longest_of_1": {"H#1": "0.29 0.21 -0.94"}, "changes_of_bonds_with_those_moves": {"H#1–O#4": 0.94, "H#1–Zr#5": 0.84, "H#1–Hf#6": -0.61}, "isotopes_in_r²SCAN": [{"change": "D in place of H at H#1", "wavenumber_cm⁻¹": 965, "shift_cm⁻¹": -369.9, "ratio_of_H's_to_D's": 1.383}], "by_method_cm⁻¹": {"r²SCAN": 1334, "HSE06": 1338, "PBEsol": 1278, "RPBE": 1295}, "methods'_range_as_%_of_their_mean": 4.6}, {"r²SCAN_wavenumber_cm⁻¹": 801, "degeneracy": 1, "lies": "2% above the host's phonon bands, but so near them that the longest longitudinal optical waves, which the cell lacks, may reach it", "shares_of_its_kinetic_energy": {"H#1": 0.7, "O#7": 0.12, "O#4": 0.02}, "moves_for_a_longest_of_1": {"H#1": "-0.92 0.26 -0.29", "O#7": "0.01 -0.07 -0.08"}, "changes_of_bonds_with_those_moves": {"H#1–O#3": 0.18, "H#1–O#4": 0.24, "H#1–Zr#5": -0.24, "H#1–Hf#6": 0.65}, "isotopes_in_r²SCAN": [{"change": "D in place of H at H#1", "no_value": "It then mixes with other modes, or no longer counts as local."}, {"change": "¹⁸O in place of ¹⁶O at O#7", "wavenumber_cm⁻¹": 797, "shift_cm⁻¹": -4.3}], "by_method_cm⁻¹": {"r²SCAN": 801, "HSE06": 811, "PBEsol": 768, "RPBE": 770}, "methods'_range_as_%_of_their_mean": 5.4}], "light_atoms_in_r²SCAN": [{"atom": "H#1", "neighbours_Å": {"W#2": 1.709, "O#3": 2.1, "O#4": 2.117, "Zr#5": 2.151, "Hf#6": 2.21}, "principal_axes": [{"axis": "0.18 0.95 0.26", "force_constant_eV/Å²": 14.4, "own_wavenumber_cm⁻¹": 1971, "quartiles_cm⁻¹": [1980, 1980, 1980]}, {"axis": "0.28 0.21 -0.94", "force_constant_eV/Å²": 6.4, "own_wavenumber_cm⁻¹": 1314, "quartiles_cm⁻¹": [1330, 1330, 1330]}, {"axis": "0.94 -0.24 0.23", "force_constant_eV/Å²": 2.12, "own_wavenumber_cm⁻¹": 756, "quartiles_cm⁻¹": [770, 800, 800]}], "harmonic_zero_point_energy_saved_by_D_meV": 73}], "bonds_by_method_Å": {"H#1–W#2": {"r²SCAN": 1.709, "HSE06": 1.715, "PBEsol": 1.724, "RPBE": 1.714}}, "host_crystal": {"primitive_cell_Å": ["0.0000 5.0511 0.0000", "-0.0077 0.0000 5.0781", "5.2654 0.0000 -0.0080"], "supercell_matrices": {"96 sites": [[0, 0, 2], [1, 2, 0], [-2, 0, 1]]}}, "run_times": ["r²SCAN relaxation, force constants and local modes, in VASP, in the small cell (97 atoms): 4,136 s on 16 vCPUs (AMD EPYC).", "HSE06 relaxation and displacements, in VASP, in the small cell (97 atoms): 29,875 s on 32 vCPUs (AMD EPYC).", "PBEsol relaxation and displacements, in VASP, in the small cell (97 atoms): 1,993 s on 16 vCPUs (AMD EPYC).", "RPBE relaxation and displacements, in VASP, in the small cell (97 atoms): 2,924 s on 16 vCPUs (AMD EPYC).", "r²SCAN single point at another spin, in VASP, in the small cell (97 atoms): 525 s on 16 vCPUs (AMD EPYC)."]}